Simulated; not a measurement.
{"formula": "KEu4S5", "space_group": "C2/m", "property": "band gap", "method": {"name": "HSE06, without phonons or spin–orbit coupling", "program": "dft", "known_error": "In our tests HSE06 and r²SCAN disagreed on which magnets are half-metals, as on Co₂MnSi and Co₂FeSi, and we have no test of one spin's gap against measurement."}, "notes": ["HSE06 exaggerates a metal's splitting of the spins, and can make a half-metal of one that really has no such gap, or no moments.", "The calculation keeps the crystal's symmetry, so it could miss a gap that needs orbitals or charges to order, or atoms to pair.", "The remaining notes are on the crystal's structure and ground state.", "r²SCAN can make the volume of a compound of divalent Eu 5% too small."], "caution": "The crystal's structure or ground state is in some doubt; see the notes after the results.", "structure": {"cell": {"a": 13.868, "b": 4.16, "c": 10.284, "beta": 119.97}, "sites": [["K", "2a", 0, 0, 0], ["Eu", "4i", 0.2061, 0, 0.8018], ["Eu", "4i", 0.4041, 0, 0.606], ["S", "2c", 0, 0, 0.5], ["S", "4i", 0.206, 0, 0.3148], ["S", "4i", 0.3895, 0, 0.1111]], "relaxed_in": "r²SCAN+rVV10", "starting_structure": "a guess, made by putting other elements into another crystal's structure, and relaxing or resizing it with learned potentials"}, "values": {"band_gap_eV": 0.0, "gap_of_one_spin_eV": 3.4}, "ground_state": {"method": "r²SCAN+rVV10", "program": "dft", "energy_above_hull_meV_per_atom": 0, "band_gap_eV": 0.0, "magnetic_order": "ferromagnetic"}, "notes_on_the_results": {"notes": ["It is a half-metal in HSE06: the minority spin has a gap of 3.40 eV, with the Fermi level about 1.7 eV above the gap's lower edge.", "In r²SCAN+rVV10 it is a half-metal too.", "The remaining notes are on the crystal's structure and ground state.", "r²SCAN puts europium's filled 4f states too high, which often closes a gap, and then makes its magnetic order unreliable. In that functional the crystal's electrons nearly fill whole bands, so the real one may well be a semiconductor.", "r²SCAN+rVV10 can choose the wrong magnetic order in a metal."]}, "run_times": {"this_property": ["HSE06 single point with band energies (10 atoms, 81 k-points, bands at 11 k-points, spin-polarised): 2.2 min on 16 vCPUs (Intel Xeon).", "HSE06 single point with band energies (10 atoms, 81 k-points, bands at 11 k-points, spin-polarised): 2.1 min on 32 vCPUs (Intel Xeon).", "PBEsol+U single point, 2 runs (10 atoms, 16 k-points, spin-polarised): 12 to 13 s each on 4 vCPUs (Intel Xeon).", "PBEsol+U search for the lowest filling of the orbitals (10 atoms, 16 k-points, spin-polarised, light settings): 87 s on 4 vCPUs (Intel Xeon).", "Together these used 1.9 vCPU-hours."]}}